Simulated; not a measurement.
{"series": "Selective deposition: WF₆ [tungsten hexafluoride] on a layer of Hacac [acetylacetone (enol)] on each surface", "what_changes": "the surface", "about": "These values are gathered from the members' own records, and the series may have further members that aren't given here. A pair of members is compared in the methods that have both. The methods disagree on it if two put it in opposite orders, each by more than any stated margin, and it's otherwise too close to tell if one is within that margin. Signs are counted likewise. A percentage is null where the mean size is within the margin. Agreement between methods doesn't show that they're right.", "quantities": [{"quantity": "the whole precursor's adsorption energy on the full layer, in eV", "methods_and_checks": ["Plane-wave PAW DFT on slabs in the DFT code. Learned potentials proposed the structures, r²SCAN+rVV10 converged them, and any other method is a single point on those. Energies have no zero-point terms. Each member has the fastest of its searched reactions, by transition-state theory at 250 °C and 10 Pa, so the sort can change along the series. A product can fall back until its by-product leaves, or until a further step uses it up, which is assumed to take a second. An H atom that splits off an arriving molecule on a metal is assumed not to return. The layer is one packing in a small periodic cell, on an ideal slab, and a missing molecule repeats in every cell. A real layer has a range of gaps, and boundaries and dirt, and can spread aside to make room. A co-reactant can also change it, as by hydrolysing a silane's remaining ligands. So these numbers don't say whether a real film grows. No barrier in a layer has been checked against a measurement. Forty cases on layers were searched again, from another seed and with twice the effort. In r²SCAN+rVV10, 76 bound states moved by 0.06 eV on average (5% of the binding), and three were lower by 0.2 to 0.9 eV. 126 reactions' tops moved by 0.15 eV (13% of their mean distance from the gas's level): 12 were lower by 0.2 to 1.3 eV, and 14 higher by 0.2 to 1.0. So the fastest rate at 250 °C moved over a hundredfold on 17 of 75 faces. Both searches share their potentials and their rules for sites, and can miss the same path. These are calculated steps on ideal slabs, and no forecast of whether or where a film grows, even where the methods agree. A rule that we built on such steps called 22 of 50 published cases of selective deposition rightly (44%), where always saying “no selectivity” gets 25."], "members": [{"member": "bare TiN(100)", "note": "It's held by a transfer of charge, with no bond, and so this depends on its coverage.", "r²SCAN+rVV10": -1.3, "rev-vdW-DF2": -1.03, "optB88-vdW": -1.24}, {"member": "bare W(110)", "note": "It's held by a transfer of charge, with no bond, and so this depends on its coverage.", "r²SCAN+rVV10": -0.78, "rev-vdW-DF2": -0.65, "optB88-vdW": -0.83}]}, {"quantity": "the energy of the fastest reaction's top on the full layer, from the reactants, in eV", "methods_and_checks": ["Plane-wave PAW DFT on slabs in the DFT code. Learned potentials proposed the structures, r²SCAN+rVV10 converged them, and any other method is a single point on those. Energies have no zero-point terms. Each member has the fastest of its searched reactions, by transition-state theory at 250 °C and 10 Pa, so the sort can change along the series. A product can fall back until its by-product leaves, or until a further step uses it up, which is assumed to take a second. An H atom that splits off an arriving molecule on a metal is assumed not to return. The layer is one packing in a small periodic cell, on an ideal slab, and a missing molecule repeats in every cell. A real layer has a range of gaps, and boundaries and dirt, and can spread aside to make room. A co-reactant can also change it, as by hydrolysing a silane's remaining ligands. So these numbers don't say whether a real film grows. No barrier in a layer has been checked against a measurement. Forty cases on layers were searched again, from another seed and with twice the effort. In r²SCAN+rVV10, 76 bound states moved by 0.06 eV on average (5% of the binding), and three were lower by 0.2 to 0.9 eV. 126 reactions' tops moved by 0.15 eV (13% of their mean distance from the gas's level): 12 were lower by 0.2 to 1.3 eV, and 14 higher by 0.2 to 1.0. So the fastest rate at 250 °C moved over a hundredfold on 17 of 75 faces. Both searches share their potentials and their rules for sites, and can miss the same path. These are calculated steps on ideal slabs, and no forecast of whether or where a film grows, even where the methods agree. A rule that we built on such steps called 22 of 50 published cases of selective deposition rightly (44%), where always saying “no selectivity” gets 25."], "members": [{"member": "bare TiN(100)", "note": "WF₆ → WF₅* + F*. Its product has a WF₅ with no bond to the face or the layer. Whether that would stay wasn't calculated.", "r²SCAN+rVV10": 0.69, "rev-vdW-DF2": 1.43, "optB88-vdW": 1.07}, {"member": "bare W(110)", "note": "[C₅H₇O₂]* + WF₆ → F* + [C₅H₇O₂]WF₅*, where the inhibitor's group is in square brackets.", "r²SCAN+rVV10": 0.62, "rev-vdW-DF2": 1.02, "optB88-vdW": 0.76}]}, {"quantity": "the whole precursor's adsorption energy on the layer with one molecule missing, in eV", "methods_and_checks": ["Plane-wave PAW DFT on slabs in the DFT code. Learned potentials proposed the structures, r²SCAN+rVV10 converged them, and any other method is a single point on those. Energies have no zero-point terms. Each member has the fastest of its searched reactions, by transition-state theory at 250 °C and 10 Pa, so the sort can change along the series. A product can fall back until its by-product leaves, or until a further step uses it up, which is assumed to take a second. An H atom that splits off an arriving molecule on a metal is assumed not to return. The layer is one packing in a small periodic cell, on an ideal slab, and a missing molecule repeats in every cell. A real layer has a range of gaps, and boundaries and dirt, and can spread aside to make room. A co-reactant can also change it, as by hydrolysing a silane's remaining ligands. So these numbers don't say whether a real film grows. No barrier in a layer has been checked against a measurement. Forty cases on layers were searched again, from another seed and with twice the effort. In r²SCAN+rVV10, 76 bound states moved by 0.06 eV on average (5% of the binding), and three were lower by 0.2 to 0.9 eV. 126 reactions' tops moved by 0.15 eV (13% of their mean distance from the gas's level): 12 were lower by 0.2 to 1.3 eV, and 14 higher by 0.2 to 1.0. So the fastest rate at 250 °C moved over a hundredfold on 17 of 75 faces. Both searches share their potentials and their rules for sites, and can miss the same path. These are calculated steps on ideal slabs, and no forecast of whether or where a film grows, even where the methods agree. A rule that we built on such steps called 22 of 50 published cases of selective deposition rightly (44%), where always saying “no selectivity” gets 25."], "members": [{"member": "bare TiN(100)", "note": "It binds more strongly beyond a barrier to its entry. It's held by a transfer of charge, with no bond, and so this depends on its coverage.", "r²SCAN+rVV10": -1.26, "rev-vdW-DF2": -1.01, "optB88-vdW": -1.23}, {"member": "bare W(110)", "r²SCAN+rVV10": -2.59, "rev-vdW-DF2": -2.02, "optB88-vdW": -2.2}]}, {"quantity": "the energy of the fastest reaction's top on the layer with one molecule missing, from the reactants, in eV", "methods_and_checks": ["Plane-wave PAW DFT on slabs in the DFT code. Learned potentials proposed the structures, r²SCAN+rVV10 converged them, and any other method is a single point on those. Energies have no zero-point terms. Each member has the fastest of its searched reactions, by transition-state theory at 250 °C and 10 Pa, so the sort can change along the series. A product can fall back until its by-product leaves, or until a further step uses it up, which is assumed to take a second. An H atom that splits off an arriving molecule on a metal is assumed not to return. The layer is one packing in a small periodic cell, on an ideal slab, and a missing molecule repeats in every cell. A real layer has a range of gaps, and boundaries and dirt, and can spread aside to make room. A co-reactant can also change it, as by hydrolysing a silane's remaining ligands. So these numbers don't say whether a real film grows. No barrier in a layer has been checked against a measurement. Forty cases on layers were searched again, from another seed and with twice the effort. In r²SCAN+rVV10, 76 bound states moved by 0.06 eV on average (5% of the binding), and three were lower by 0.2 to 0.9 eV. 126 reactions' tops moved by 0.15 eV (13% of their mean distance from the gas's level): 12 were lower by 0.2 to 1.3 eV, and 14 higher by 0.2 to 1.0. So the fastest rate at 250 °C moved over a hundredfold on 17 of 75 faces. Both searches share their potentials and their rules for sites, and can miss the same path. These are calculated steps on ideal slabs, and no forecast of whether or where a film grows, even where the methods agree. A rule that we built on such steps called 22 of 50 published cases of selective deposition rightly (44%), where always saying “no selectivity” gets 25."], "members": [{"member": "bare TiN(100)", "note": "WF₆ → WF₆*, between the inhibitors. Its top is a constrained structure, and no saddle.", "r²SCAN+rVV10": -1.02, "rev-vdW-DF2": -0.56, "optB88-vdW": -0.82}, {"member": "bare W(110)", "note": "WF₆ → its products* (W–F parted). It's taken to have no barrier, which DFT didn't test."}]}]}